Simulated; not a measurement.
{"material": "perovskite BaTiO₃ with 6 Sr for Ba and 6 Zr for Ti in 8 formula units, with its cations in a quasi-random order, stress-free", "wanted": "its energy against competing phases", "series": ["perovskite BaTiO₃ with n times 1 Sr for Ba and 1 Zr for Ti, with its cations in a quasi-random order, stress-free: the share changes", "perovskite BaTiO₃ with 6 M for Ba and 6 Zr for Ti in 8 formula units, with its cations in a quasi-random order, stress-free: M changes", "perovskite BaTiO₃ with 6 Sr for Ba and 6 M for Ti in 8 formula units, with its cations in a quasi-random order, stress-free: M changes", "perovskite BaTiO₃ with 6 Sr for Ba in 8 formula units, made neutral, with its cations in a quasi-random order, stress-free: what makes it neutral changes", "perovskite ATiO₃ with 6 Sr for A and 6 Zr for Ti in 8 formula units, with its cations in a quasi-random order, stress-free: A changes"], "method": "Plane-wave PAW DFT in VASP 6.6.1 (a patched build, r10 and r13), at 0 K and without spin, in a neutral periodic cell, Ba₂Sr₆Ti₂Zr₆O₂₄. It has a cutoff of 600 eV, mostly the GW potentials, a correction for Pulay stress, and 8 k-points, moved a quarter of a step off Γ. Its cations' order is the one in that cell whose pair correlations are nearest to a random alloy's. The learned potential PET-MAD searched for distortions from 34 shaken starts, and PBEsol relaxed its lowest 2 minima and went on from the lowest. As the cell repeats, its remaining Ba and Ti atoms form endless rows of sites under 4 Å apart. Each functional relaxed the atoms and the lattice itself, and went on downhill wherever a vibration at Γ was unstable, alone or with a strain, whose stiffness was taken from the learned potential. So only distortions with this cell's period were tried. Each other phase has its own search and relaxations, in a cell and on a k-mesh of its own. HSE06's energies are for the r²SCAN+rVV10 structures, as PBEsol's on a fine k-mesh plus the hybrid's change from it on a coarse one.", "definitions": "A formula unit is that of the undoped host, BaTiO₃, with its share of any added or missing atoms. Energies have no zero-point or thermal part, and no surfaces. A cell's framework is the bonds of the cations on Ti's sites, up to 1.3 times each one's mean length. The cell counts as its phase while it keeps most of the ideal framework's bonds, gains few others, and keeps roughly its shape, so it may be tilted, distorted, or rebuilt around a dopant. Coordinations are Hoppe's effective ones. Other compounds of these elements, which weren't tried, may lie lower.", "known_errors": ["These energies have no check against measurements for such oxides.", "In four cases, finer k-meshes moved these energies by up to 1.5 meV per formula unit (6% of that difference), and HSE06's by up to 4 meV (1% of that one).", "A doped cell is one arrangement, and not an average over them. So the arrangement, and the cell's shape, can decide the sign of a change, and of a trend with the share.", "The learned potential slightly favours polar forms. Of the first 135 cells that were searched again from another seed, two ended lower, by 1 and 4 meV per formula unit. "], "a_formula_unit_could_split_into": {"perovskite BaTiO₃": 0.25, "perovskite SrZrO₃": 0.75}, "its energy over the compounds into which it could split, in meV per formula unit": {"methods_agree_on_the_sign": "yes"}, "each_phase_in_r²SCAN+rVV10": {"perovskite": {"space_group": "Cc", "a_b_c_A": [4.074, 4.089, 4.074], "volume_per_formula_unit_A3": 67.86, "mean_bond_A_and_coordination": {"Ba": [2.858, 10.4], "Sr": [2.734, 9.2], "Zr": [2.089, 6.0], "Ti": [1.949, 5.3]}, "framework's_bonds": {"ideal": 48, "lost": 0, "new": 0}, "largest_shift_from_an_ideal_site_A": 0.51, "HSE06_gap_eV": 4.49}, "perovskite BaTiO₃": {"space_group": "R3m", "a_b_c_A": [4.005, 4.005, 4.007], "volume_per_formula_unit_A3": 64.27, "mean_bond_A_and_coordination": {"Ba": [2.829, 11.9], "Ti": [1.952, 5.1]}, "framework's_bonds": {"ideal": 24, "lost": 0, "new": 0}, "largest_shift_from_an_ideal_site_A": 0.19, "HSE06_gap_eV": 3.87}, "perovskite SrZrO₃": {"space_group": "Pnma", "a_b_c_A": [4.103, 4.103, 4.095], "volume_per_formula_unit_A3": 68.93, "mean_bond_A_and_coordination": {"Sr": [2.671, 7.8], "Zr": [2.097, 6.0]}, "framework's_bonds": {"ideal": 24, "lost": 0, "new": 0}, "largest_shift_from_an_ideal_site_A": 0.45, "HSE06_gap_eV": 5.35}}, "run_times": ["a search with the learned potential PET-MAD, 3 runs (20 to 40 atoms): 70 to 282 s each on 16 vCPUs (AMD EPYC).", "PBEsol relaxation in VASP, 3 runs (40 atoms): 129 to 445 s each on 32 vCPUs (AMD EPYC, Intel Xeon).", "PBEsol forces on displaced atoms in VASP, 7 runs (40 atoms): 1,083 to 3,092 s each on 32 vCPUs (AMD EPYC, Intel Xeon).", "r²SCAN+rVV10 relaxation in VASP, 2 runs (40 atoms): 975 to 1,879 s each on 32 vCPUs (AMD EPYC).", "PBEsol permittivity and Born charges by perturbation theory in VASP, 2 runs (40 atoms): 3,164 to 3,296 s each on 32 vCPUs (AMD EPYC).", "r²SCAN+rVV10 forces on displaced atoms in VASP, 5 runs (40 atoms): 967 to 1,680 s each on 32 vCPUs (AMD EPYC, Intel Xeon).", "LDA relaxation in VASP (40 atoms): 569 s on 32 vCPUs (AMD EPYC).", "LDA forces on displaced atoms in VASP, 4 runs (40 atoms): 1,038 to 1,279 s each on 32 vCPUs (AMD EPYC, Intel Xeon).", "r²SCAN+rVV10 relaxation under constant forces in VASP, 2 runs (40 atoms): 1,596 to 1,850 s each on 32 vCPUs (AMD EPYC, Intel Xeon).", "r²SCAN+rVV10 levels on a fine mesh in VASP (40 atoms): 1,333 s on 32 vCPUs (AMD EPYC).", "PBEsol relaxation under constant forces in VASP, 2 runs (40 atoms): 443 to 480 s each on 32 vCPUs (AMD EPYC).", "PBEsol levels on a fine mesh in VASP, 2 runs (40 atoms): 461 to 816 s each on 32 vCPUs (AMD EPYC, Intel Xeon).", "LDA permittivity and Born charges by perturbation theory in VASP (40 atoms): 1,603 s on 32 vCPUs (AMD EPYC).", "LDA relaxation under constant forces in VASP, 2 runs (40 atoms): 635 to 675 s each on 32 vCPUs (AMD EPYC, Intel Xeon).", "LDA levels on a fine mesh in VASP (40 atoms): 895 s on 32 vCPUs (Intel Xeon).", "HSE06 single point in VASP, 3 runs (20 to 40 atoms): 410 to 1,145 s each on 32 vCPUs (AMD EPYC).", "dielectric-dependent hybrid single point in VASP (40 atoms): 854 s on 32 vCPUs (AMD EPYC).", "PBEsol relaxation in VASP, 6 runs (20 atoms): 110 to 265 s each on 16 vCPUs (AMD EPYC, Intel Xeon).", "PBEsol forces on displaced atoms in VASP, 4 runs (20 atoms): 511 to 845 s each on 16 vCPUs (AMD EPYC, Intel Xeon).", "r²SCAN+rVV10 relaxation in VASP, 2 runs (20 atoms): 628 to 877 s each on 16 vCPUs (AMD EPYC).", "PBEsol permittivity and Born charges by perturbation theory in VASP, 2 runs (20 atoms): 721 to 1,120 s each on 16 vCPUs (AMD EPYC, Intel Xeon).", "r²SCAN+rVV10 forces on displaced atoms in VASP, 4 runs (20 atoms): 716 to 859 s each on 16 vCPUs (AMD EPYC, Intel Xeon).", "LDA relaxation in VASP, 2 runs (20 atoms): 174 to 265 s each on 16 vCPUs (AMD EPYC, Intel Xeon).", "LDA forces on displaced atoms in VASP, 3 runs (20 atoms): 176 to 689 s each on 16 vCPUs (AMD EPYC).", "PBEsol levels on a fine mesh in VASP, 2 runs (20 atoms): 223 to 291 s each on 16 vCPUs (AMD EPYC)."]}